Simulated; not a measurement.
{"formula": "BaSbF7", "space_group": "P-1", "property": "elastic stiffness", "method": {"name": "r²SCAN, from the stresses under strains of about 1% with the atoms relaxed, at 0 K", "program": "dft", "known_error": "In our tests of r²SCAN on semiconductors and insulators without moments, the bulk modulus was typically 6% from the measured one (167 crystals), and the shear modulus 4%, mostly too high (57)."}, "notes": ["The constants are the independent ones, in Voigt's notation, with x along a and y in the plane of a and b.", "The first three moduli are a polycrystal's, as Hill's means of Reuss's and Voigt's bounds, and they give the sound speeds and the Debye temperature. The hydrostatic bulk modulus is a single crystal's, in the limit of zero pressure. The minimum conductivity is Cahill's estimate of what vibrations alone would carry in the same solid fully disordered, at high temperature, and isn't the crystal's.", "An elastically stable crystal can still have unstable vibrations.", "The values leave out spin–orbit coupling.", "The remaining notes are on the crystal's structure and ground state.", "The gap of a halide in r²SCAN is typically 25 to 35% too narrow, by our tests."], "structure": {"cell": {"a": 4.814, "b": 7.635, "c": 7.823, "alpha": 107.24, "beta": 102.82, "gamma": 90.29}, "sites": [["Ba", "2i", 0.1641, 0.3441, 0.2804], ["Sb", "2i", 0.3541, 0.1822, 0.7834], ["F", "2i", 0.0667, 0.0553, 0.8434], ["F", "2i", 0.1143, 0.1814, 0.5569], ["F", "2i", 0.2111, 0.4054, 0.9062], ["F", "2i", 0.2892, 0.5657, 0.6055], ["F", "2i", 0.3516, 0.6897, 0.2654], ["F", "2i", 0.4107, 0.8027, 0.9815], ["F", "2i", 0.4892, 0.9537, 0.6758]], "relaxed_in": "r²SCAN", "starting_structure": "a guess, made by putting other elements into another crystal's structure, and relaxing or resizing it with learned potentials"}, "values": {"bulk_modulus_GPa": 30.7, "shear_modulus_GPa": 16.5, "young_modulus_GPa": 42.0, "poisson_ratio": 0.27, "elastically_stable": true, "elastic_constants_GPa": {"C11": 74.2, "C12": 19.3, "C13": 12.2, "C22": 60.8, "C23": 20.4, "C33": 44.5, "C44": 16.0, "C55": 15.0, "C66": 13.4, "C14": 1.0, "C15": 1.7, "C16": -2.6, "C24": -5.4, "C25": 0.3, "C26": 2.6, "C34": -1.6, "C35": -1.8, "C36": 1.1, "C45": 0.2, "C46": 0.6, "C56": 2.6}, "density_g_per_cm3": 4.88, "hydrostatic_bulk_modulus_GPa": 29.9, "bulk_modulus_bounds_GPa": [29.9, 31.5], "shear_modulus_bounds_GPa": [15.6, 17.4], "universal_anisotropy_index": 0.62, "bulk_over_shear_modulus": 1.86, "young_moduli_along_x_y_z_GPa": [65.3, 46.6, 36.8], "linear_compressibilities_along_x_y_z_per_TPa": [8.36, 8.72, 16.4], "longitudinal_sound_speed_km_per_s": 3.29, "transverse_sound_speed_km_per_s": 1.84, "mean_sound_speed_km_per_s": 2.05, "debye_temperature_K": 248, "minimum_lattice_thermal_conductivity_W_per_m_K": 0.64}, "ground_state": {"method": "r²SCAN", "program": "dft", "energy_above_hull_meV_per_atom": 0, "magnetic_order": "none"}, "run_times": {"this_property": ["r²SCAN relaxation in a fixed cell for the elastic constants, 13 runs (18 atoms, 72 k-points): from 17 s (6 steps) to 27 s (5 steps) on 16 vCPUs (AMD EPYC), summing to 4.5 min."]}}